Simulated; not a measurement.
{"series": "Co clusters on bare GaN(10-10)", "what_changes": "the number of atoms", "about": "These values are gathered from the members' own records, and the series may have further members that aren't given here. A pair of members is compared in the methods that have both. The methods disagree on it if two put it in opposite orders, each by more than any stated margin, and it's otherwise too close to tell if one is within that margin. Signs are counted likewise. A percentage is null where the mean size is within the margin. Agreement between methods doesn't show that they're right.", "quantities": [{"quantity": "binding of the last atom, against a lone adatom, in eV", "methods_and_checks": ["Slab DFT in our DFT code, on the lowest flat and heaped clusters that a search with learned potentials and DFT found. Each semilocal method relaxed those, and any hybrid's or VASP's values are single points. A positive binding is a gain. One that breaks or much stretches a bond of the slab counts as reacted, and is used only where no other was found, or where most clusters react. A cluster is heaped if an atom sits on top of others, or stands over 1.2 Å above one and clearly further from the slab, so an upright one counts. Any other is called flat, and can be tilted, puckered or even three-dimensional. Either may be a saddle. This method missed our own marks against measurements. In r²SCAN+rVV10, dimers' binding on metals had a median error of 47% (0.09 eV; always guessing the measured median gives 34%), too strong in 6 of 14, with the right sign in 10 of 11 changes over 0.1 eV. Lone atoms' binding, nearly all on metals, had a median error of 26% (0.53 eV; always guessing the measured median gives 15%), too strong in 21 of 26, with the right sign in 48 of 62 changes over 0.1 eV. Whether the flat cluster of six is the lower gave the observed wetting in 50 of 59 pairs, and wrongly said 'wets' in 9 and 'does not wet' in 0, while guessing that metals alone are wetted gets 50. No nitride, silica or passivated face was among these. The search can miss a form's lowest cluster, and the slab, its mesh or a sheet's cell can be too small. A search of twice the effort from another seed, on 25 random pairs whose surface mostly stays intact, ended over 0.1 eV lower for 8 of 129 structures and as much higher for 1 (by at most 1.2 eV, or 11% of that one's binding against free atoms). It found 6 forms that the first hadn't, and missed 3. With a denser mesh (and a metal one layer thicker) or a wider sheet, the binding per atom of 12 clusters of four against free atoms moved by at most 0.09 eV (2%). Heaped less flat moved by at most 0.11 eV (10% of its mean size), but for one case whose new search missed the lowest heap, by 2.0 eV."], "members": [{"member": "2 atoms", "note": "In PBEsol and rev-vdW-DF2 its lone adatom is another, from a wider search. Its own record lists doubts.", "r²SCAN+rVV10": 0.88, "PBEsol": 1.39, "rev-vdW-DF2": 1.47, "HSE06+D3(BJ)": 0.05}, {"member": "3 atoms", "note": "In PBEsol and rev-vdW-DF2 its lone adatom is another, from a wider search. Its own record lists doubts.", "r²SCAN+rVV10": 0.8, "PBEsol": 1.21, "rev-vdW-DF2": 1.07}, {"member": "4 atoms", "note": "Its flat form's atoms differ in height by 0.9 Å, so that form isn't a level layer. In PBEsol and rev-vdW-DF2 its lone adatom is another, from a wider search. Its own record lists doubts.", "r²SCAN+rVV10": 0.83, "PBEsol": 1.13, "rev-vdW-DF2": 0.94}, {"member": "5 atoms", "note": "In PBEsol and rev-vdW-DF2 its lone adatom is another, from a wider search. Its own record lists doubts.", "r²SCAN+rVV10": 1.16, "PBEsol": 1.44, "rev-vdW-DF2": 1.46}, {"member": "6 atoms", "note": "Its flat form's atoms differ in height by 1.0 Å, so that form isn't a level layer. In PBEsol and rev-vdW-DF2 its lone adatom is another, from a wider search. Its own record lists doubts.", "r²SCAN+rVV10": 0.89, "PBEsol": 1.32, "rev-vdW-DF2": 1.23}], "agreement": {"margin": 0.05, "all methods": {"on_each_member's_sign": {"agree": 4, "disagree": 0, "too_close_to_tell": 1}, "on_each_pair's_order": {"agree": 6, "disagree": 0, "too_close_to_tell": 4}}, "PBEsol against r²SCAN+rVV10": {"on_each_member's_sign": {"agree": 5, "disagree": 0}, "on_each_pair's_order": {"agree": 6, "disagree": 0, "too_close_to_tell": 4}, "mean_difference": 0.386, "mean_absolute_difference_as_percent_of_the_mean_size": 42.3, "mean_absolute_difference_in_changes_between_members_as_percent_of_their_mean_size": 75.6}, "rev-vdW-DF2 against r²SCAN+rVV10": {"on_each_member's_sign": {"agree": 5, "disagree": 0}, "on_each_pair's_order": {"agree": 6, "disagree": 0, "too_close_to_tell": 4}, "mean_difference": 0.322, "mean_absolute_difference_as_percent_of_the_mean_size": 35.3, "mean_absolute_difference_in_changes_between_members_as_percent_of_their_mean_size": 132.1}}}, {"quantity": "energy per atom over the bulk metal, in eV", "methods_and_checks": ["Slab DFT in our DFT code, on the lowest flat and heaped clusters that a search with learned potentials and DFT found. Each semilocal method relaxed those, and any hybrid's or VASP's values are single points. A positive binding is a gain. One that breaks or much stretches a bond of the slab counts as reacted, and is used only where no other was found, or where most clusters react. A cluster is heaped if an atom sits on top of others, or stands over 1.2 Å above one and clearly further from the slab, so an upright one counts. Any other is called flat, and can be tilted, puckered or even three-dimensional. Either may be a saddle. This method missed our own marks against measurements. In r²SCAN+rVV10, dimers' binding on metals had a median error of 47% (0.09 eV; always guessing the measured median gives 34%), too strong in 6 of 14, with the right sign in 10 of 11 changes over 0.1 eV. Lone atoms' binding, nearly all on metals, had a median error of 26% (0.53 eV; always guessing the measured median gives 15%), too strong in 21 of 26, with the right sign in 48 of 62 changes over 0.1 eV. Whether the flat cluster of six is the lower gave the observed wetting in 50 of 59 pairs, and wrongly said 'wets' in 9 and 'does not wet' in 0, while guessing that metals alone are wetted gets 50. No nitride, silica or passivated face was among these. The search can miss a form's lowest cluster, and the slab, its mesh or a sheet's cell can be too small. A search of twice the effort from another seed, on 25 random pairs whose surface mostly stays intact, ended over 0.1 eV lower for 8 of 129 structures and as much higher for 1 (by at most 1.2 eV, or 11% of that one's binding against free atoms). It found 6 forms that the first hadn't, and missed 3. With a denser mesh (and a metal one layer thicker) or a wider sheet, the binding per atom of 12 clusters of four against free atoms moved by at most 0.09 eV (2%). Heaped less flat moved by at most 0.11 eV (10% of its mean size), but for one case whose new search missed the lowest heap, by 2.0 eV."], "members": [{"member": "2 atoms", "note": "In PBEsol and rev-vdW-DF2 its lone adatom is another, from a wider search. Its own record lists doubts.", "r²SCAN+rVV10": 1.65, "PBEsol": 1.95, "rev-vdW-DF2": 1.68}, {"member": "3 atoms", "note": "In PBEsol and rev-vdW-DF2 its lone adatom is another, from a wider search. Its own record lists doubts.", "r²SCAN+rVV10": 1.53, "PBEsol": 1.77, "rev-vdW-DF2": 1.56}, {"member": "4 atoms", "note": "Its flat form's atoms differ in height by 0.9 Å, so that form isn't a level layer. In PBEsol and rev-vdW-DF2 its lone adatom is another, from a wider search. Its own record lists doubts.", "r²SCAN+rVV10": 1.46, "PBEsol": 1.71, "rev-vdW-DF2": 1.54}, {"member": "5 atoms", "note": "In PBEsol and rev-vdW-DF2 its lone adatom is another, from a wider search. Its own record lists doubts.", "r²SCAN+rVV10": 1.36, "PBEsol": 1.61, "rev-vdW-DF2": 1.42}, {"member": "6 atoms", "note": "Its flat form's atoms differ in height by 1.0 Å, so that form isn't a level layer. In PBEsol and rev-vdW-DF2 its lone adatom is another, from a wider search. Its own record lists doubts.", "r²SCAN+rVV10": 1.33, "PBEsol": 1.56, "rev-vdW-DF2": 1.38}], "agreement": {"margin": 0.04, "all methods": {"on_each_member's_sign": {"agree": 5, "disagree": 0}, "on_each_pair's_order": {"agree": 8, "disagree": 0, "too_close_to_tell": 2}}, "PBEsol against r²SCAN+rVV10": {"on_each_member's_sign": {"agree": 5, "disagree": 0}, "on_each_pair's_order": {"agree": 9, "disagree": 0, "too_close_to_tell": 1}, "mean_difference": 0.254, "mean_absolute_difference_as_percent_of_the_mean_size": 17.3, "mean_absolute_difference_in_changes_between_members_as_percent_of_their_mean_size": 18.5}, "rev-vdW-DF2 against r²SCAN+rVV10": {"on_each_member's_sign": {"agree": 5, "disagree": 0}, "on_each_pair's_order": {"agree": 8, "disagree": 0, "too_close_to_tell": 2}, "mean_difference": 0.05, "mean_absolute_difference_as_percent_of_the_mean_size": 3.4, "mean_absolute_difference_in_changes_between_members_as_percent_of_their_mean_size": 16.0}}}, {"quantity": "heaped less flat, for the whole cluster (positive if flat is lower), in eV", "methods_and_checks": ["Slab DFT in our DFT code, on the lowest flat and heaped clusters that a search with learned potentials and DFT found. Each semilocal method relaxed those, and any hybrid's or VASP's values are single points. A positive binding is a gain. One that breaks or much stretches a bond of the slab counts as reacted, and is used only where no other was found, or where most clusters react. A cluster is heaped if an atom sits on top of others, or stands over 1.2 Å above one and clearly further from the slab, so an upright one counts. Any other is called flat, and can be tilted, puckered or even three-dimensional. Either may be a saddle. This method missed our own marks against measurements. In r²SCAN+rVV10, dimers' binding on metals had a median error of 47% (0.09 eV; always guessing the measured median gives 34%), too strong in 6 of 14, with the right sign in 10 of 11 changes over 0.1 eV. Lone atoms' binding, nearly all on metals, had a median error of 26% (0.53 eV; always guessing the measured median gives 15%), too strong in 21 of 26, with the right sign in 48 of 62 changes over 0.1 eV. Whether the flat cluster of six is the lower gave the observed wetting in 50 of 59 pairs, and wrongly said 'wets' in 9 and 'does not wet' in 0, while guessing that metals alone are wetted gets 50. No nitride, silica or passivated face was among these. The search can miss a form's lowest cluster, and the slab, its mesh or a sheet's cell can be too small. A search of twice the effort from another seed, on 25 random pairs whose surface mostly stays intact, ended over 0.1 eV lower for 8 of 129 structures and as much higher for 1 (by at most 1.2 eV, or 11% of that one's binding against free atoms). It found 6 forms that the first hadn't, and missed 3. With a denser mesh (and a metal one layer thicker) or a wider sheet, the binding per atom of 12 clusters of four against free atoms moved by at most 0.09 eV (2%). Heaped less flat moved by at most 0.11 eV (10% of its mean size), but for one case whose new search missed the lowest heap, by 2.0 eV."], "members": [{"member": "4 atoms", "note": "Its flat form's atoms differ in height by 0.9 Å, so that form isn't a level layer. In PBEsol and rev-vdW-DF2 its lone adatom is another, from a wider search. Its own record lists doubts.", "r²SCAN+rVV10": 0.46, "PBEsol": 0.43, "rev-vdW-DF2": 0.35, "HSE06+D3(BJ)": 0.64}, {"member": "5 atoms", "note": "In PBEsol and rev-vdW-DF2 its lone adatom is another, from a wider search. Its own record lists doubts.", "r²SCAN+rVV10": 0.44, "PBEsol": 0.42, "rev-vdW-DF2": 0.51}, {"member": "6 atoms", "note": "Its flat form's atoms differ in height by 1.0 Å, so that form isn't a level layer. In PBEsol and rev-vdW-DF2 its lone adatom is another, from a wider search. Its own record lists doubts.", "r²SCAN+rVV10": 0.1, "PBEsol": 0.04, "rev-vdW-DF2": -0.1, "HSE06+D3(BJ)": -0.22}], "agreement": {"margin": 0.05, "all methods": {"on_each_member's_sign": {"agree": 2, "disagree": 1}, "on_each_pair's_order": {"agree": 2, "disagree": 0, "too_close_to_tell": 1}}, "PBEsol against r²SCAN+rVV10": {"on_each_member's_sign": {"agree": 2, "disagree": 0, "too_close_to_tell": 1}, "on_each_pair's_order": {"agree": 2, "disagree": 0, "too_close_to_tell": 1}, "mean_difference": -0.0367, "mean_absolute_difference_as_percent_of_the_mean_size": 11.0, "mean_absolute_difference_in_changes_between_members_as_percent_of_their_mean_size": 11.1}, "rev-vdW-DF2 against r²SCAN+rVV10": {"on_each_member's_sign": {"agree": 2, "disagree": 1}, "on_each_pair's_order": {"agree": 2, "disagree": 0, "too_close_to_tell": 1}, "mean_difference": -0.08, "mean_absolute_difference_as_percent_of_the_mean_size": 38.0, "mean_absolute_difference_in_changes_between_members_as_percent_of_their_mean_size": 75.0}, "HSE06+D3(BJ) against r²SCAN+rVV10": {"on_each_member's_sign": {"agree": 1, "disagree": 1}, "on_each_pair's_order": {"agree": 1, "disagree": 0}, "mean_difference": -0.07, "mean_absolute_difference_as_percent_of_the_mean_size": 89.3, "mean_absolute_difference_in_changes_between_members_as_percent_of_their_mean_size": 138.9}}}]}